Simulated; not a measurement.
{"series": "Adsorption of BF3 on bixbyite Y₂O₃(111)", "what_changes": "how the surface is ended", "about": "These values are gathered from the members' own records, and the series may have further members that aren't given here. A pair of members is compared in the methods that have both. The methods disagree on it if two put it in opposite orders, each by more than any stated margin, and it's otherwise too close to tell if one is within that margin. Signs are counted likewise. A percentage is null where the mean size is within the margin. Agreement between methods doesn't show that they're right.", "quantities": [{"quantity": "adsorption energy, in eV", "methods_and_checks": ["Plane-wave PAW DFT, with one adsorbate in a periodic slab's cell. A learned potential proposed the poses, r²SCAN+rVV10 relaxed the best, and the other functionals took its lowest structure, which they relaxed again on metals and left as it was elsewhere, so another form may be lower in them. Each value is for the lowest structure found in which the adsorbate stays whole, counted from the clean slab and the free adsorbate, and is negative for binding. A member that reacted in every start, or in effect in its lowest structure, is missing. Reactions weren't searched for and no barrier was calculated, so a member with no remark on a lower product may be only metastable too. Members can also differ in their cell, as each one's coverage shows, and unlike surfaces in their slab's thickness and in how fully they're ended."], "members": [{"member": "bare bixbyite Y₂O₃(111)", "note": "0.5 per nm²; F bonded to the surface's Y at 2.36 Å; its class is unchecked against measurements", "r²SCAN+rVV10": -2.94, "rev-vdW-DF2": -2.62, "RPBE-D3": -2.35, "HSE06-D3": -2.93, "ωB97M-V": -2.97}, {"member": "fluorinated bixbyite Y₂O₃(111), with 3.1 bridging F per nm²", "note": "0.5 per nm²; B bonded to the surface's O at 1.42 Å; its class is unchecked against measurements", "r²SCAN+rVV10": -2.86, "rev-vdW-DF2": -2.47, "RPBE-D3": -2.02, "HSE06-D3": -2.77, "ωB97M-V": -2.85}, {"member": "hydroxylated bixbyite Y₂O₃(111), with 3.1 bridging OH per nm²", "note": "0.5 per nm²; B bonded to the surface's O at 1.41 Å; its class is unchecked against measurements", "r²SCAN+rVV10": -3.1, "rev-vdW-DF2": -2.74, "RPBE-D3": -2.41, "HSE06-D3": -3.05, "ωB97M-V": -3.11}], "agreement": {"margin": 0.05, "all methods": {"on_each_member's_sign": {"agree": 3, "disagree": 0}, "on_each_pair's_order": {"agree": 3, "disagree": 0}}, "rev-vdW-DF2 against r²SCAN+rVV10": {"on_each_member's_sign": {"agree": 3, "disagree": 0}, "on_each_pair's_order": {"agree": 3, "disagree": 0}, "mean_difference": 0.357, "mean_absolute_difference_as_percent_of_the_mean_size": 12.0, "mean_absolute_difference_in_changes_between_members_as_percent_of_their_mean_size": 29.2}, "RPBE-D3 against r²SCAN+rVV10": {"on_each_member's_sign": {"agree": 3, "disagree": 0}, "on_each_pair's_order": {"agree": 3, "disagree": 0}, "mean_difference": 0.707, "mean_absolute_difference_as_percent_of_the_mean_size": 23.8, "mean_absolute_difference_in_changes_between_members_as_percent_of_their_mean_size": 104.2}, "HSE06-D3 against r²SCAN+rVV10": {"on_each_member's_sign": {"agree": 3, "disagree": 0}, "on_each_pair's_order": {"agree": 3, "disagree": 0}, "mean_difference": 0.05, "mean_absolute_difference_as_percent_of_the_mean_size": 1.7, "mean_absolute_difference_in_changes_between_members_as_percent_of_their_mean_size": 33.3}, "ωB97M-V against r²SCAN+rVV10": {"on_each_member's_sign": {"agree": 3, "disagree": 0}, "on_each_pair's_order": {"agree": 3, "disagree": 0}, "mean_difference": -0.01, "mean_absolute_difference_as_percent_of_the_mean_size": 0.6, "mean_absolute_difference_in_changes_between_members_as_percent_of_their_mean_size": 16.7}}}]}